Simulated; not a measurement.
{"formula": "LaTi2Sn", "space_group": "Cmcm", "property": "orbital make-up of the electronic states", "method": {"name": "r²SCAN, with Löwdin's projections of the states", "program": "our DFT code", "known_error": "In our tests on 61 crystals, our DFT code and VASP agreed within 0.05 eV on a centre and 1 point on a share nine times in ten, but another choice of orbitals often changes a share by 10 to 60% of itself, and typically moves a centre by 0.1 eV, or by 0.3 for an early metal's d and 0.7 for a metal's p."}, "notes": ["Our DFT code projects the states on free atoms' orbitals, made orthogonal by Löwdin's method, and our own script averages over energy, so counts and shares are approximate.", "A shell's centre is the mean energy of the middle 80% of its filled states, over all its element's atoms, and its marks are the means around their 10% and 90% points. Its count includes its share of the bonds, so a formally empty shell has one too.", "Energies are from the Fermi level, and states are counted down to −12 eV, or −17 for La 5d, Ti 3d, Sn 5s and Sn 5p. A shell may have gaps between its marks, so its centre is a mean and needn't be a level. Weight in a distant band can pull a mark far out, and the centre too.", "Densities of states are of both spins, and are converged to about 5%, except beside narrow peaks and in dips. Those at the Fermi level are averaged over about 0.1 eV, so beside a steep edge they take in its tail.", "The rest of the states lies in shells that aren't named, such as most elements' outer s, or in no orbital, as between the atoms. Most metals' empty p shells aren't projected on, so their neighbours' counts and shares take in part of that weight.", "The d shell of La is wide enough to take in part of the neighbours' states, so its weight in the filled states and at the Fermi level can be too high.", "The f shell of La is empty in the free atom, so its count is mixed in from other states, and its weight in the filled states and at the Fermi level depends much on the projection.", "These states are calculated without spin–orbit coupling, which would split Sn 5p.", "The remaining notes are on the crystal's structure and ground state.", "r²SCAN can give a metal moments that are too large, or that the real one lacks, and can choose the wrong order."], "caution": "The crystal's structure or ground state is in some doubt; see the notes after the results.", "structure": {"cell": {"a": 4.349, "b": 20.939, "c": 4.327}, "sites": [["La", "4c", 0, 0.19, 0.25], ["Ti", "4c", 0, 0.5438, 0.25], ["Ti", "4c", 0, 0.9574, 0.25], ["Sn", "4c", 0, 0.3615, 0.25]], "relaxed_in": "r²SCAN", "starting_structure": "a guess, made by putting other elements into a known structure and scaling its cell"}, "values": {"filled_shells": {"La 5d": {"electrons_per_atom": 2.2, "centre_eV": -1.42, "lower_mark_eV": -5.2, "upper_mark_eV": -0.3}, "La 4f": {"electrons_per_atom": 0.1, "centre_eV": -1.06, "lower_mark_eV": -3.5, "upper_mark_eV": -0.2}, "Ti 3d": {"electrons_per_atom": 2.8, "centre_eV": -1.13, "lower_mark_eV": -2.5, "upper_mark_eV": -0.4}, "Sn 5s": {"electrons_per_atom": 1.4, "centre_eV": -7.31, "lower_mark_eV": -7.8, "upper_mark_eV": -5.2}, "Sn 5p": {"electrons_per_atom": 3.2, "centre_eV": -1.9, "lower_mark_eV": -3.4, "upper_mark_eV": -0.6}}, "states_at_the_fermi_level_per_eV_per_atom": 0.5, "mean_states_per_eV_per_atom_in_ranges_from_the_fermi_level": {"−1.5 to 0 eV": 1.27, "−0.3 to 0 eV": 0.77, "0 to 0.3 eV": 0.45, "0 to 1.5 eV": 1.34}, "shares_at_the_fermi_level_percent": {"Ti 3d": 51, "La 5d": 18, "Sn 5p": 18, "La 4f": 2, "Sn 5s": 1, "the rest": 10}, "states_at_the_fermi_level_per_eV_per_atom_of_its_element": {"La 5d": 0.37, "La 4f": 0.046, "Ti 3d": 0.5, "Sn 5s": 0.012, "Sn 5p": 0.37}}, "ground_state": {"method": "r²SCAN", "program": "our DFT code", "energy_above_hull_meV_per_atom": 59, "magnetic_order": "ferromagnetic", "kind_of_order_is_decided_in_this_method": false}, "notes_on_the_results": {"notes": ["Within 1.5 eV of the Fermi level the density of states, per eV and atom and averaged over about 0.1 eV, is highest (2.32) at +1.00 eV. It stays above half of that from +0.53 to +1.48 eV. Within 1.5 eV of the Fermi level it is lowest (0.43) at +0.20 eV.", "The remaining notes are on the crystal's structure and ground state.", "The crystal's relaxation moved far from the starting structure.", "The magnetic order is undecided, since the lowest states are too close to rank with confidence."]}, "run_times": {"this_property": ["Our DFT code, r²SCAN single point with density of states (8 atoms, 8×8×8 k-mesh, 3,840-point k-mesh for the density of states, spin-polarised): 2.0 min on 16 vCPUs (AMD EPYC)."]}}